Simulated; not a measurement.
{"property": "nucleation of a metal on a surface: a small cluster, flat against heaped", "metal": "Ru", "atoms": 3, "substrate": "bare TaC(100)", "series": ["Ru clusters on bare TaC(100), by the number of atoms", "Clusters of 3 atoms on bare TaC(100), by the metal", "Clusters of 3 Ru atoms, by the substrate"], "slab": "The slab was cut from the bulk crystal, with 4 atomic layers. The lowest 2 are held at the bulk's places. Its cell has 104 atoms. ", "method": "Plane-wave PAW DFT, with a dipole correction, a 3×3 k-mesh and 0.15 eV of Gaussian smearing, from which the energies are extrapolated to none. r²SCAN+rVV10 (cutoff 450 eV) chose the structures. RPBE (420 eV) and PBEsol (420 eV) relaxed those again wherever they give a value, with no wider search. All are on r²SCAN+rVV10's lattice. In the DFT code each final energy had a search for lower electronic states with collinear spins, which doesn't try every magnetic order. There is no spin–orbit, zero-point or thermal term, and no vibrations were calculated. The free atom is in each method's lowest state, which needn't be the real atom's.", "search": "The learned potentials PET-MAD-S v1.6.0 and PET-OMat-S v1.0.0 (with D3) and a third one relaxed 390 random, grown and altered starts, and any that split or came within 4.3 Å of its periodic image was dropped. r²SCAN+rVV10 at 450 eV on a 2×2 k-mesh shifted off Γ began to relax 17 of their low structures, and went on with 5, of which 3 had the full settings. A potential also chose some of the relaxations' steps, but every structure here ends on DFT's own forces (at most 0.06 eV/Å, or 0.08 in the other relaxed methods).", "definitions": "A cluster is heaped if an atom sits on top of others, or stands over 1.2 Å above one and clearly further from the slab, so an upright one counts. Any other is called flat, and can be tilted, puckered or even three-dimensional. Either may be a saddle. One under which a bond of the slab has parted counts apart, as reacted. Reactions, alloying and defects weren't searched for. But for their difference, the energies are of the lower of flat and heaped, and a positive binding is a gain.", "known_errors": "This method missed our own marks against measurements. In r²SCAN+rVV10, dimers' binding on metals had a median error of 47% (0.09 eV; always guessing the measured median gives 34%), too strong in 6 of 14, with the right sign in 10 of 11 changes over 0.1 eV. Lone atoms' binding, nearly all on metals, had a median error of 26% (0.53 eV; always guessing the measured median gives 15%), too strong in 21 of 26, with the right sign in 48 of 62 changes over 0.1 eV. Whether the flat cluster of six is the lower gave the observed wetting in 50 of 59 pairs, and wrongly said 'wets' in 9 and 'does not wet' in 0, while guessing that metals alone are wetted gets 50. No nitride, silica or passivated face was among these. A search of twice the effort from another seed, on 25 random pairs of this sort, ended over 0.1 eV lower for 8 of 129 structures and as much higher for 1 (by at most 1.2 eV, or 11% of that one's binding against free atoms). It found 6 forms that the first hadn't, and missed 3. With a denser mesh (and a metal one layer thicker) or a wider sheet, the binding per atom of 12 clusters of four against free atoms moved by at most 0.09 eV (2%). Heaped less flat moved by at most 0.11 eV (10% of its mean size), but for one case whose new search missed the lowest heap, by 2.0 eV.", "energies_eV": {"heaped less flat, for the whole cluster (positive if flat is lower)": {"r²SCAN+rVV10": 1.97, "RPBE": 1.65, "PBEsol": 2.19}, "binding per atom, against lone adatoms": {"r²SCAN+rVV10": 0.68, "RPBE": 0.57, "PBEsol": 0.69}, "binding of the last atom, against a lone adatom": {"r²SCAN+rVV10": 1.01, "RPBE": 0.9, "PBEsol": 1.07}, "energy per atom over the bulk metal": {"r²SCAN+rVV10": 1.38, "RPBE": 1.19, "PBEsol": 1.42}, "binding per atom, against free atoms": {"r²SCAN+rVV10": 5.29, "RPBE": 4.79, "PBEsol": 6.35}}, "agreement_on_the_sign": {"heaped less flat, for the whole cluster (positive if flat is lower)": "all 3 methods agree", "binding per atom, against lone adatoms": "all 3 methods agree"}, "structures_in_r²SCAN+rVV10": {"surface_cell_ang": [[11.35, 0.0], [0.0, 11.35]], "flat": {"shape": "a line", "raised_atoms": 0, "distances_between_neighbours_ang": [2.62, 2.62], "each_atom's_nearest_in_the_slab_ang": ["C 1.91", "C 1.86", "C 1.91"], "heights_over_the_clean_slab's_highest_atom_but_H_ang": [1.73, 1.67, 1.73], "largest_move_of_a_slab_atom_but_H_ang": 0.19, "bader_charge_e": -0.99, "atoms'_Hirshfeld_moments_muB": [0.0, 0.0, 0.0], "moment_of_the_cell_muB": 0.0, "work_function_eV": 3.71, "binding_within_the_cluster_lifted_off_and_frozen_eV": 3.61, "binding_of_that_frozen_cluster_to_the_slab_eV": 12.25, "distance_to_its_periodic_image_ang": 7.6, "atoms_from_its_middle_ang": ["Ru 1.46 2.18 0.02", "Ru 0.00 0.00 -0.04", "Ru -1.46 -2.18 0.02"], "nearest_slab_atoms_ang": ["C 0.00 0.00 -1.90", "C 1.76 2.63 -1.81", "C -1.76 -2.63 -1.81", "Ta -2.26 -0.40 -1.75", "Ta 2.26 0.40 -1.75", "Ta 0.50 -2.25 -1.75", "Ta -0.50 2.24 -1.75", "Ta 3.97 3.07 -1.85", "Ta -3.97 -3.07 -1.85", "Ta 1.32 4.85 -1.85", "Ta -1.32 -4.85 -1.85"]}, "heaped": {"shape": "planar", "raised_atoms": 1, "distances_between_neighbours_ang": [2.35, 2.35, 2.7], "each_atom's_nearest_in_the_slab_ang": ["C 1.93", "C 1.93", "Ta 4.01"], "heights_over_the_clean_slab's_highest_atom_but_H_ang": [1.75, 1.75, 3.68], "largest_move_of_a_slab_atom_but_H_ang": 0.18, "bader_charge_e": -0.68, "atoms'_Hirshfeld_moments_muB": [0.4, 0.4, 1.9], "moment_of_the_cell_muB": 2.3, "work_function_eV": 3.92, "binding_within_the_cluster_lifted_off_and_frozen_eV": 6.26, "binding_of_that_frozen_cluster_to_the_slab_eV": 7.62, "distance_to_its_periodic_image_ang": 9.2, "atoms_from_its_middle_ang": ["Ru -0.77 -1.11 -0.64", "Ru 0.73 1.13 -0.64", "Ru 0.04 -0.02 1.28"], "nearest_slab_atoms_ang": ["C 0.86 1.34 -2.56", "C -0.91 -1.31 -2.56", "Ta 1.34 -0.90 -2.41", "Ta -1.40 0.93 -2.41", "Ta 3.05 1.78 -2.50", "Ta -0.47 -3.51 -2.50", "Ta -3.11 -1.75 -2.50", "Ta 0.41 3.54 -2.51"]}}, "lone_adatom": {"binding_against_the_free_atom_eV": {"r²SCAN+rVV10": 4.61, "RPBE": 4.22, "PBEsol": 5.66}, "in_r²SCAN+rVV10": {"each_atom's_nearest_in_the_slab_ang": ["C 1.85"], "heights_over_the_clean_slab's_highest_atom_but_H_ang": [1.67], "largest_move_of_a_slab_atom_but_H_ang": 0.18, "bader_charge_e": -0.41, "atoms'_Hirshfeld_moments_muB": [0.0], "moment_of_the_cell_muB": 0.0, "work_function_eV": 3.42}}, "free_atom's_unpaired_electrons": {"r²SCAN+rVV10": 4.0, "RPBE": 4.0, "PBEsol": 4.0}, "bulk_metal_cohesive_energy_eV": {"r²SCAN+rVV10": 6.67, "RPBE": 5.98, "PBEsol": 7.77}, "clean_slab_in_r²SCAN+rVV10": {"work_function_eV": 3.57}, "other_runs": "Those of the lone adatom, the clean slab and the other references are in this pair's record of two atoms, and each smaller cluster's in its own.", "run_times": ["relaxations with a learned potential, and not DFT, 4 runs (107 atoms): 1 to 14 s each on one shared H100.", "search for a cluster's structures on the learned potential PET-MAD-S v1.6.0 (107 atoms): 384 s on 8 vCPUs (Intel Xeon).", "search for a cluster's structures on the learned potential PET-OMat-S v1.0.0 (107 atoms): 526 s on 8 vCPUs (AMD EPYC).", "r²SCAN+rVV10 points of a first look at a cluster, in the DFT code, 7 runs (107 atoms): 267 to 573 s each on 16 vCPUs (AMD EPYC, Intel Xeon).", "r²SCAN+rVV10 points of a first look at a cluster (first steps chosen on PET-MAD-S v1.6.0, corrected to them), in the DFT code, 5 runs (107 atoms): 218 to 550 s each on 16 vCPUs (AMD EPYC, Intel Xeon).", "r²SCAN+rVV10 points of a first look at a cluster (first steps chosen on PET-OMat-S v1.0.0, corrected to them), in the DFT code, 5 runs (107 atoms): 280 to 826 s each on 16 vCPUs (AMD EPYC, Intel Xeon).", "r²SCAN+rVV10 points that relax a cluster (first steps chosen on PET-MAD-S v1.6.0, corrected to them), in the DFT code (107 atoms): 155 s on 16 vCPUs (Intel Xeon).", "r²SCAN+rVV10 points that relax a cluster (first steps chosen on PET-OMat-S v1.0.0, corrected to them), in the DFT code (107 atoms): 372 s on 16 vCPUs (Intel Xeon).", "r²SCAN+rVV10 points that relax a cluster, with the search for lower states (first steps chosen on PET-MAD-S v1.6.0, corrected to them), in the DFT code, 2 runs (107 atoms): 788 to 1,017 s each on 32 vCPUs (AMD EPYC, Intel Xeon).", "r²SCAN+rVV10 points that relax a cluster, with the search for lower states, in the DFT code (107 atoms): 1,012 s on 32 vCPUs (AMD EPYC).", "RPBE points that relax a cluster, with the search for lower states (first steps chosen on PET-MAD-S v1.6.0, corrected to them), in the DFT code, 2 runs (107 atoms): 391 to 623 s each on 32 vCPUs (Intel Xeon).", "PBEsol points that relax a cluster, with the search for lower states (first steps chosen on PET-MAD-S v1.6.0, corrected to them), in the DFT code, 2 runs (107 atoms): 283 to 526 s each on 32 vCPUs (AMD EPYC).", "r²SCAN+rVV10 single points of a cluster lifted off its slab, with the search for lower states, in the DFT code, 2 runs (3 atoms): 283 to 469 s each on 8 vCPUs (AMD EPYC)."]}